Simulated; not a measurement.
{"series": "The ideal strength of MnP-type crystals in shear on (0 0 1) along [0 1 0]", "what_changes": "the crystal", "about": "These values are gathered from the members' own records, and the series may have further members that aren't given here. A pair of members is compared in the methods that have both. The methods disagree on it if two put it in opposite orders, each by more than any stated margin, and it's otherwise too close to tell if one is within that margin. Signs are counted likewise. A percentage is null where the mean size is within the margin. Agreement between methods doesn't show that they're right.", "quantities": [{"quantity": "the peak stress, in GPa", "methods_and_checks": ["The ideal strength is the first peak of the true stress against the engineering strain, along a path that keeps the cell's periodicity and the symmetry that the load leaves. It is an upper bound for a crystal with no defects, and real ones usually fail far below it. Each functional followed its own path in VASP 6.6.1 (a patched build). On the cases calculated so far, the main method missed its check against published measurements, most of them taken from abstracts or at second hand: a crystal's lowest limit in shear differed from the stress at an indenter's first pop-in by 38% (1.9 GPa) at the median of 22 crystals, and was the higher in 12, and the order was right in 83% of the pairs whose measurements differ by over 30%."], "members": [{"member": "MnP-type NiSi", "r2SCAN": 8.81, "PBEsol": 8.7, "RPBE": 7.18}, {"member": "MnP-type PdSi", "note": "In r²SCAN the path becomes unstable at about 17.4% strain and 7.57 GPa, which is 85% of its highest stress, by a soft phonon at q = (0.5, 0.5, 0.5). Beyond that the crystal would leave this path. It may fail there, or turn into a less symmetric form that carries more, which wasn't followed. In r²SCAN the structure changes abruptly, or the stress dips, just past 10.5% strain and 7.16 GPa, so its highest stress may be another form's. In PBEsol the structure changes abruptly, or the stress dips, just past 10.5% strain and 7.19 GPa, so its highest stress may be another form's.", "RPBE": 7.43}, {"member": "MnP-type IrSi", "r2SCAN": 14.8, "PBEsol": 13.1, "RPBE": 12.6}]}, {"quantity": "the strain at the peak, in per cent", "methods_and_checks": ["The ideal strength is the first peak of the true stress against the engineering strain, along a path that keeps the cell's periodicity and the symmetry that the load leaves. It is an upper bound for a crystal with no defects, and real ones usually fail far below it. Each functional followed its own path in VASP 6.6.1 (a patched build). On the cases calculated so far, the main method missed its check against published measurements, most of them taken from abstracts or at second hand: a crystal's lowest limit in shear differed from the stress at an indenter's first pop-in by 38% (1.9 GPa) at the median of 22 crystals, and was the higher in 12, and the order was right in 83% of the pairs whose measurements differ by over 30%."], "members": [{"member": "MnP-type NiSi", "r2SCAN": 9.9, "PBEsol": 10.5, "RPBE": 9.6}, {"member": "MnP-type PdSi", "note": "In r²SCAN the path becomes unstable at about 17.4% strain and 7.57 GPa, which is 85% of its highest stress, by a soft phonon at q = (0.5, 0.5, 0.5). Beyond that the crystal would leave this path. It may fail there, or turn into a less symmetric form that carries more, which wasn't followed. In r²SCAN the structure changes abruptly, or the stress dips, just past 10.5% strain and 7.16 GPa, so its highest stress may be another form's. In PBEsol the structure changes abruptly, or the stress dips, just past 10.5% strain and 7.19 GPa, so its highest stress may be another form's.", "RPBE": 25.8}, {"member": "MnP-type IrSi", "r2SCAN": 13.0, "PBEsol": 12.1, "RPBE": 12.2}]}]}